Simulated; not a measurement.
{"title": "A radical breaks one of a surface atom's bonds (the etchant: H; the surface: amorphous SiO₂ with 4.1 F per nm²; the site: 1; the bond: to *O (a back bond); the atom's end groups: F₂; the atom's bonds to the solid: 2; the atom that the radical attacks: its neighbour; the earlier steps: 1 × HF)", "sort": "a radical breaks one of a surface atom's bonds", "series": [{"series": "A radical breaks one of a surface atom's bonds (the surface: amorphous SiO₂ with 4.1 F per nm²; the site: 1; the bond: to *O (a back bond); the atom's end groups: F₂; the atom's bonds to the solid: 2; the atom that the radical attacks: its neighbour; the earlier steps: 1 × HF)", "what_changes": "the etchant", "here": "H"}, {"series": "A radical breaks one of a surface atom's bonds (the etchant: H; the surface: amorphous SiO₂ with 4.1 F per nm²; the site: 1; the bond: to *O (a back bond); the atom's end groups: F₂; the atom's bonds to the solid: 2; the earlier steps: 1 × HF)", "what_changes": "the atom that the radical attacks", "here": "its neighbour"}, {"series": "A radical breaks one of a surface atom's bonds (the etchant: H; the atom's end groups: F₂; the atom's bonds to the solid: 2; the atom that the radical attacks: its neighbour; the earlier steps: 1 × HF; the kind of bond: one to the solid)", "what_changes": "the surface and its site", "here": "amorphous SiO₂ with 4.1 F per nm²; site 1; (*O)₂SiF₂; bond to *O (a back bond)"}, {"series": "A radical breaks one of a surface atom's bonds (the etchant: H; the surface: amorphous SiO₂ with 4.1 F per nm²; the site: 1; the atom's end groups at first: F; the atom that the radical attacks: its neighbour; the kind of bond: one to the solid; the earlier steps' gas: HF)", "what_changes": "the number of earlier steps on that atom", "here": "1, (*O)₂SiF₂, bond to *O (a back bond)"}], "method": "The structures were to be converged with r²SCAN+rVV10 on a slab, in VASP 6.6.1, after any search for them with a learned potential.", "no_result": "The search hadn't ended after 540 DFT calculations. Nor did the potential find a product that holds together.", "run_times": ["search for the lowest product with the learned potential PET-MAD and D3(BJ), 2 runs (97 to 98 atoms): 224 to 467 s each on 16 vCPUs (AMD EPYC, Intel Xeon).", "r²SCAN+rVV10 relaxation in VASP, with the learned potential PET-MAD choosing the steps (95 atoms): 599 s on 16 vCPUs (AMD EPYC).", "r²SCAN+rVV10 single point in VASP, after a rough start in RPBE, 9 runs (95 to 98 atoms): 240 to 550 s each on 32 vCPUs (AMD EPYC, Intel Xeon).", "r²SCAN+rVV10 relaxation of a molecule in VASP, with the learned potential PET-MAD choosing the steps, 2 runs (1 to 2 atoms): 103 to 112 s each on 8 vCPUs (AMD EPYC).", "r²SCAN+rVV10 single point of a molecule in VASP, after a rough start in RPBE, 2 runs (1 to 2 atoms): 94 to 146 s each on 8 vCPUs (AMD EPYC).", "r²SCAN+rVV10 relaxation in VASP, with the learned potential PET-MAD choosing the steps, 8 runs (97 to 98 atoms): 267 to 2,530 s each on 32 vCPUs (AMD EPYC, Intel Xeon).", "relaxations with the learned potential PET-MAD and D3(BJ) (97 atoms): 380 s on 8 vCPUs (AMD EPYC).", "search for the step's paths with the learned potential PET-MAD and D3(BJ) (98 atoms): 7,594 s on 16 vCPUs (AMD EPYC).", "starts for a second search with the learned potential PET-MAD and D3(BJ) (98 atoms): 467 s on 8 vCPUs (AMD EPYC).", "searches for saddles and their ends with a learned potential, and not DFT (98 atoms): 71 s on one shared H100.", "single points on a second search's paths with the learned potential PET-MAD and D3(BJ) (98 atoms): 71 s on 4 vCPUs (AMD EPYC).", "r²SCAN+rVV10 search for saddles and their ends in VASP, with the learned potential PET-MAD choosing the steps (98 atoms): 57,694 s on 32 vCPUs (AMD EPYC).", "search for open lines to the bond with the learned potential PET-MAD and D3(BJ) (98 atoms): 559 s on 16 vCPUs (AMD EPYC).", "r²SCAN+rVV10 search for a direct attack in VASP, with the learned potential PET-MAD choosing the steps, 5 runs (98 atoms): 3,781 to 4,979 s each on 32 vCPUs (AMD EPYC, Intel Xeon)."]}